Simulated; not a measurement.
{"formula": "Ir4Al8B", "space_group": "I4_1/acd", "property": "orbital make-up of the electronic states", "method": {"name": "r²SCAN, with Löwdin's projections of the states", "program": "our DFT code", "known_error": "In our tests on 61 crystals, our DFT code and VASP agreed within 0.05 eV on a centre and 1 point on a share nine times in ten, but another choice of orbitals often changes a share by 10 to 60% of itself, and typically moves a centre by 0.1 eV, or by 0.3 for an early metal's d and 0.7 for a metal's p."}, "notes": ["Our DFT code projects the states on free atoms' orbitals, made orthogonal by Löwdin's method, and our own script averages over energy, so counts and shares are approximate.", "A shell's centre is the mean energy of the middle 80% of its filled states, over all its element's atoms, and its marks are the means around their 10% and 90% points. Its count includes its share of the bonds, so a formally empty shell has one too.", "Energies are from the Fermi level, and states are counted down to −12 eV, or −17 for Al 3p and B 2p. A shell may have gaps between its marks, so its centre is a mean and needn't be a level. Weight in a distant band can pull a mark far out, and the centre too.", "Densities of states are of both spins, and are converged to about 5%, except beside narrow peaks and in dips. Those at the Fermi level are averaged over about 0.1 eV, so beside a steep edge they take in its tail.", "The rest of the states lies in shells that aren't named, such as most elements' outer s, or in no orbital, as between the atoms. Most metals' empty p shells aren't projected on, so their neighbours' counts and shares take in part of that weight.", "These states are calculated without spin–orbit coupling, which would split Ir 5d."], "structure": {"origin_choice": 2, "cell": {"a": 8.511, "c": 21.034}, "sites": [["Ir", "16d", 0, 0.25, 0.0213], ["Ir", "16f", 0.1793, 0.4293, 0.125], ["Al", "32g", 0.0584, 0.0351, 0.3123], ["Al", "32g", 0.0631, 0.0311, 0.4411], ["B", "8b", 0, 0.25, 0.125]], "relaxed_in": "r²SCAN", "starting_structure": "a guess, made by putting other elements into another crystal's structure, and relaxing or resizing it with learned potentials"}, "values": {"filled_shells": {"Ir 5d": {"electrons_per_atom": 8.1, "centre_eV": -3.3, "lower_mark_eV": -5.7, "upper_mark_eV": -1.4}, "Al 3p": {"electrons_per_atom": 2.1, "centre_eV": -3.85, "lower_mark_eV": -8.2, "upper_mark_eV": -0.7}, "B 2p": {"electrons_per_atom": 2.3, "centre_eV": -5.0, "lower_mark_eV": -8.2, "upper_mark_eV": -1.1}}, "states_at_the_fermi_level_per_eV_per_atom": 0.32, "mean_states_per_eV_per_atom_in_ranges_from_the_fermi_level": {"−1.5 to 0 eV": 0.44, "−0.3 to 0 eV": 0.3, "0 to 0.3 eV": 0.23, "0 to 1.5 eV": 0.051}, "shares_at_the_fermi_level_percent": {"Al 3p": 54, "Ir 5d": 27, "B 2p": 5, "the rest": 14}, "states_at_the_fermi_level_per_eV_per_atom_of_its_element": {"Ir 5d": 0.28, "Al 3p": 0.28, "B 2p": 0.21}}, "ground_state": {"method": "r²SCAN", "program": "our DFT code", "energy_above_hull_meV_per_atom": 0, "magnetic_order": "none"}, "notes_on_the_results": {"notes": ["Within 1.5 eV of the Fermi level the density of states, per eV and atom and averaged over about 0.1 eV, is highest (0.68) at the lower end of that range. Unaveraged, it is under 0.002, as in a gap or a very light band, from about +0.63 to +1.53 eV.", "The remaining notes are on the crystal's structure and ground state.", "The ground state's Fermi level lies about 0.6 eV below a gap of about 0.9 eV, with 4 holes between them for every 52 atoms."]}, "run_times": {"this_property": ["Our DFT code, r²SCAN single point with density of states (52 atoms, 5×5×5 k-mesh, 9×9×9 k-mesh for the density of states): 3.4 min on 16 vCPUs (Intel Xeon)."]}}